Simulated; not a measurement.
{"material": "amorphous Si₇₄Y₂₁Ta₅ oxide", "family": "silicate, aluminate and oxynitride glasses", "design": {"Al": 0, "Mg": 0, "Sr": 0, "La": 0, "Y": 21, "Sc": 0, "Ta": 5, "Ti": 0, "nitrogen": 0}, "nominal_atomic_percent": {"Si": 25.34, "Y": 7.19, "Ta": 1.71, "O": 65.75}, "method": "One small cell of this glass, which a learned potential quenched from the melt. r²SCAN in the DFT code relaxed the atoms without spin, in a cell whose volume the potential had set, and HSE06 was run on the result. A gap lies between a cell's highest filled and lowest empty levels at Γ, so tail and defect states count. The formation energy is from the elements' crystals and O₂ and N₂ molecules, with no correction. The quench is many orders of magnitude faster than any real melt's, and the glass has no hydrogen or pores, so a deposited film may be denser or lighter. This composition may crystallise or unmix when it is really melted.", "check_against_measurements": "None of these values has been checked against measurements.", "atoms_in_the_cell": {"O": 52, "Si": 21, "Ta": 1, "Y": 5}, "shows_crystalline_order": false, "formation_energy_ev_per_atom": -3.066, "r2scan_gap_ev": 4.189, "hse06_gap_ev": 5.391, "relaxation": {"converged": true, "steps": 7, "energy_change_ev": -0.103, "largest_force_left_ev_per_angstrom": 0.043}, "structure_from_the_learned_potential": {"cubic_cell_side_angstrom": 10.512, "positions_angstrom": {"O": [[0.645, 7.89, 7.293], [6.302, 8.603, 0.457], [0.679, 2.773, 6.193], [8.2, 7.911, 2.309], [0.262, 3.79, 0.82], [3.96, 7.471, 10.301], [10.282, 9.558, 9.765], [3.697, 1.287, 7.736], [2.715, 7.67, 2.861], [3.084, 3.66, 6.658], [5.897, 7.585, 6.607], [8.818, 9.212, 7.724], [6.245, 9.504, 2.922], [2.171, 0.224, 9.646], [6.476, 4.5, 3.0], [5.772, 6.917, 2.393], [3.114, 2.045, 1.822], [8.599, 2.359, 0.89], [10.093, 2.266, 2.983], [0.343, 1.132, 0.731], [7.012, 5.409, 5.471], [8.191, 6.487, 7.456], [2.708, 9.512, 7.379], [7.638, 1.157, 3.28], [5.215, 5.569, 8.12], [2.648, 2.289, 4.451], [4.932, 4.767, 0.798], [2.654, 10.385, 3.361], [9.433, 0.764, 5.086], [3.733, 3.409, 9.159], [4.225, 6.035, 5.489], [8.761, 3.131, 7.311], [8.288, 3.282, 4.528], [8.062, 0.502, 9.609], [4.6, 9.89, 9.318], [1.124, 5.745, 9.627], [6.587, 2.764, 9.809], [1.715, 4.834, 4.765], [8.039, 7.835, 5.064], [1.411, 9.27, 1.24], [4.009, 9.542, 1.359], [3.88, 5.254, 3.052], [10.177, 0.952, 7.9], [0.428, 3.303, 8.778], [10.291, 8.058, 4.02], [3.251, 7.012, 7.65], [2.323, 7.847, 5.364], [5.63, 3.03, 7.21], [8.794, 5.729, 3.627], [4.954, 1.24, 3.439], [6.283, 1.035, 1.112], [9.139, 5.184, 9.603]], "Si": [[10.139, 2.404, 1.386], [6.634, 8.221, 2.005], [2.195, 8.062, 6.938], [4.712, 8.833, 0.062], [3.303, 10.474, 8.515], [7.446, 1.654, 0.05], [8.9, 1.848, 4.044], [6.259, 0.593, 2.74], [4.692, 6.523, 6.952], [7.307, 6.87, 6.183], [3.303, 1.388, 3.268], [7.636, 4.683, 4.134], [2.011, 3.365, 5.483], [2.687, 9.175, 2.259], [0.08, 4.493, 9.849], [10.228, 2.573, 7.493], [4.117, 2.862, 7.64], [5.284, 5.367, 2.265], [8.914, 7.353, 3.673], [0.964, 10.317, 0.117], [9.263, 10.39, 8.717]], "Ta": [[2.828, 6.305, 4.25]], "Y": [[3.398, 5.615, 9.589], [7.159, 4.22, 8.121], [4.579, 2.617, 0.435], [9.898, 9.336, 5.745], [9.749, 7.213, 8.798]]}}, "structure_relaxed_by_dft": {"cubic_cell_side_angstrom": 10.512, "positions_angstrom": {"O": [[0.631, 7.895, 7.321], [6.291, 8.626, 0.45], [0.655, 2.748, 6.178], [8.194, 7.96, 2.296], [0.277, 3.808, 0.804], [3.949, 7.465, 10.334], [10.263, 9.536, 9.803], [3.689, 1.28, 7.757], [2.735, 7.658, 2.872], [3.048, 3.63, 6.702], [5.873, 7.568, 6.577], [8.8, 9.181, 7.766], [6.249, 9.536, 2.927], [2.164, 0.14, 9.636], [6.519, 4.53, 2.961], [5.766, 6.959, 2.398], [3.087, 2.05, 1.835], [8.618, 2.39, 0.871], [10.111, 2.259, 2.962], [0.371, 1.149, 0.699], [7.013, 5.442, 5.433], [8.165, 6.474, 7.444], [2.686, 9.517, 7.321], [7.637, 1.205, 3.29], [5.206, 5.563, 8.128], [2.657, 2.253, 4.478], [4.938, 4.819, 0.803], [2.678, 10.368, 3.379], [9.426, 0.804, 5.077], [3.741, 3.404, 9.194], [4.198, 5.978, 5.512], [8.753, 3.046, 7.341], [8.343, 3.34, 4.509], [8.08, 0.525, 9.61], [4.589, 9.835, 9.278], [1.113, 5.725, 9.585], [6.584, 2.77, 9.813], [1.727, 4.786, 4.749], [8.045, 7.874, 5.074], [1.401, 9.277, 1.292], [4.0, 9.536, 1.353], [3.928, 5.245, 3.077], [10.189, 0.887, 7.88], [0.434, 3.258, 8.772], [10.263, 8.156, 4.005], [3.261, 7.03, 7.659], [2.276, 7.751, 5.377], [5.603, 3.027, 7.202], [8.809, 5.798, 3.607], [4.954, 1.276, 3.43], [6.299, 1.065, 1.125], [9.139, 5.13, 9.551]], "Si": [[10.159, 2.421, 1.362], [6.628, 8.265, 2.001], [2.181, 8.038, 6.944], [4.696, 8.828, 0.053], [3.294, 10.446, 8.493], [7.455, 1.671, 0.052], [8.913, 1.887, 4.027], [6.263, 0.628, 2.753], [4.689, 6.513, 6.962], [7.3, 6.894, 6.166], [3.298, 1.379, 3.268], [7.67, 4.73, 4.106], [2.011, 3.325, 5.503], [2.7, 9.161, 2.279], [0.086, 4.468, 9.814], [10.229, 2.522, 7.499], [4.112, 2.854, 7.673], [5.316, 5.403, 2.265], [8.91, 7.42, 3.667], [0.963, 10.296, 0.134], [9.263, 10.366, 8.741]], "Ta": [[2.834, 6.26, 4.252]], "Y": [[3.406, 5.616, 9.59], [7.165, 4.185, 8.104], [4.609, 2.664, 0.483], [9.882, 9.393, 5.773], [9.719, 7.167, 8.797]]}}, "run_times": ["a learned potential's quench at 7 K/ps in LAMMPS, 4 melts to a run, 4 runs (400 to 403 atoms): 3,571 to 4,142 s each on 4 vCPUs (AMD EPYC).", "a learned potential's quench of 6 small cells in LAMMPS (82 atoms): 215 s on 4 vCPUs (AMD EPYC).", "r²SCAN relaxation, 6 runs (79 to 82 atoms): 60 to 93 s each on 16 vCPUs (Intel Xeon).", "r²SCAN single point, 6 runs (79 to 82 atoms): 8 to 16 s each on 16 vCPUs (Intel Xeon).", "HSE06 single point, 6 runs (79 to 82 atoms): 21 to 43 s each on 16 vCPUs (Intel Xeon)."]}